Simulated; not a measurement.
{"formula": "Au4AtCl3", "space_group": "Cmm2", "property": "band gap", "method": {"name": "HSE06, without phonons or spin–orbit coupling, but for the values that name the coupling", "program": "dft", "known_error": "We have no test against measurement on compounds of Po or At, and in our tests on 56 of Tl, Pb or Bi, HSE06 without spin–orbit coupling missed the measured gap by 0.5 eV on average, and was usually too wide."}, "notes": ["The change that spin–orbit coupling makes to the gap is from HSE06 made self-consistent with it.", "In our tests on 16 gaps under 4 eV, HSE06 with the coupling was 0.2 eV narrower than measured on average, and it can be 1 eV narrower in an ionic crystal.", "The remaining notes are on the crystal's structure and ground state.", "Nearly all the compounds of At from which the hull is built are copies of like elements' compounds, so a missing competing phase is likelier than usual.", "Spin–orbit coupling, left out unless a result names it, is strong in At. In our r²SCAN tests it raised four astatides' formation energies by 0.2 eV per At atom, lowered KAtF₄'s by as much, and narrowed the astatides' gaps by up to 0.9 eV."], "structure": {"cell": {"a": 5.925, "b": 6.04, "c": 11.853}, "sites": [["Au", "4d", 0.2505, 0, 0], ["Au", "4e", 0, 0.2514, 0.4595], ["At", "2a", 0, 0, 0.8114], ["Cl", "2a", 0, 0, 0.3107], ["Cl", "2b", 0, 0.5, 0.1578], ["Cl", "2b", 0, 0.5, 0.611]], "relaxed_in": "r²SCAN+rVV10", "starting_structure": "a guess, made by putting other elements into another crystal's structure, with its cell estimated from like compounds, by learned potentials and a fit to DFT's volumes"}, "values": {"band_gap_eV": 2.09, "gap_type": "direct", "valence_top_at": "Γ", "conduction_bottom_at": "Γ", "least_direct_gap_eV": 2.09, "band_gap_with_spin_orbit_eV": 1.67, "least_direct_gap_with_spin_orbit_eV": 1.67}, "ground_state": {"method": "r²SCAN+rVV10", "program": "dft", "energy_above_hull_meV_per_atom": 50, "band_gap_eV": 1.42, "band_gap_with_spin_orbit_eV": 1.08, "magnetic_order": "none"}, "run_times": {"this_property": ["HSE06 single point with band energies, 2 runs (8 atoms): 10 s (16 k-points, bands at 1 k-point) and 57 s (147 k-points, bands at 7 k-points) on 16 vCPUs (Intel Xeon).", "HSE06+SOC single point with band energies (8 atoms, 16 k-points, bands at 1 k-point): 4.1 min on 16 vCPUs (Intel Xeon).", "Together these used 84 vCPU-minutes."]}}